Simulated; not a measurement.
{"formula": "KDySiSe4", "space_group": "P2_1", "property": "orbital make-up of the electronic states", "method": {"name": "r²SCAN+rVV10, with Löwdin's projections of the states", "program": "our DFT code", "known_error": "In our tests on 61 crystals, our DFT code and VASP agreed within 0.05 eV on a centre and 1 point on a share nine times in ten, but another choice of orbitals often changes a share by 10 to 60% of itself, and typically moves a centre by 0.1 eV, or by 0.3 for an early metal's d and 0.7 for a metal's p."}, "notes": ["Our DFT code projects the states on free atoms' orbitals, made orthogonal by Löwdin's method, and our own script averages over energy, so counts and shares are approximate.", "A shell's centre is the mean energy of the middle 80% of its filled states, over all its element's atoms, and its marks are the means around their 10% and 90% points. Its count includes its share of the bonds, so a formally empty shell has one too.", "Energies are from the valence-band top, and states are counted down to −17 eV. A shell may have gaps between its marks, so its centre is a mean and needn't be a level. Weight in a distant band can pull a mark far out, and the centre too.", "The shares of the highest filled and the lowest empty state are means over any states that are degenerate with them. Those within 0.3 eV can differ, since a flatter band nearby can outweigh that state.", "The rest of the states lies in shells that aren't named, such as most elements' outer s, or in no orbital, as between the atoms. Most metals' empty p shells aren't projected on, so their neighbours' counts and shares take in part of that weight.", "The d shell of Dy is wide enough to take in part of the neighbours' states, so its weight in the filled states can be too high.", "These states are calculated without spin–orbit coupling, which would split Se 4p.", "The remaining notes are on the crystal's structure and ground state.", "Dy is calculated as trivalent, with its 4f electrons held in the core, so their moment and levels are left out. Its PAW file is pslibrary's, regenerated with an added f projector that was set by agreement with VASP.", "The gap in r²SCAN+rVV10 is usually too narrow, but the 4f levels that are left out, above all Pr's and Tb's, can really lie inside a wide gap, and make the real one narrower still."], "values": {"filled_shells": {"K 3p": {"electrons_per_atom": 6.0, "centre_eV": -13.25, "lower_mark_eV": -13.4, "upper_mark_eV": -13.0}, "Dy 5d": {"electrons_per_atom": 1.8, "centre_eV": null, "lower_mark_eV": null, "upper_mark_eV": -0.7}, "Si 3p": {"electrons_per_atom": 2.3, "centre_eV": null, "lower_mark_eV": null, "upper_mark_eV": -2.5}, "Se 4p": {"electrons_per_atom": 4.7, "centre_eV": -1.9, "lower_mark_eV": -4.4, "upper_mark_eV": -0.4}}, "shares_within_0.3_eV_of_the_valence_band_top_percent": {"Se 4p": 94, "Dy 5d": 3, "the rest": 3}, "shares_within_0.3_eV_of_the_conduction_band_bottom_percent": {"Dy 5d": 56, "Se 4p": 16, "Si 3p": 3, "the rest": 26}, "shares_of_the_highest_filled_state_percent": {"Se 4p": 92, "Dy 5d": 4, "the rest": 3}, "shares_of_the_lowest_empty_state_percent": {"Dy 5d": 57, "Se 4p": 16, "Si 3p": 4, "the rest": 23}}, "structure": {"cell": {"a": 6.618, "b": 6.898, "c": 8.794, "beta": 108.01}, "sites": [["K", "2a", 0.2457, 0, 0.4385], ["Dy", "2a", 0.2687, 0.0113, 0.9483], ["Si", "2a", 0.2818, 0.4748, 0.1776], ["Se", "2a", 0.0735, 0.4177, 0.9239], ["Se", "2a", 0.0838, 0.4741, 0.3433], ["Se", "2a", 0.468, 0.7372, 0.7739], ["Se", "2a", 0.4868, 0.7457, 0.2092]], "relaxed_in": "r²SCAN+rVV10", "starting_structure": "a guess, made by putting other elements into another crystal's structure, and relaxing or resizing it with learned potentials"}, "ground_state": {"method": "r²SCAN+rVV10", "program": "our DFT code", "energy_above_hull_meV_per_atom": 0, "magnetic_order_without_4f_moments": "none"}, "notes_on_the_results": {"notes": ["Part of Dy 5d lies far down, among the s bands, which pull its lower mark down to −11.4 eV, and can pull its centre too, which comes out at −2.93 eV, so neither is given as a value.", "Part of Si 3p lies far down, among the s bands, which pull its lower mark down to −12.3 eV, and can pull its centre too, which comes out at −5.85 eV, so neither is given as a value.", "The highest energy at which K 3p holds most of the states is −13.08 eV, and the next band begins 0.60 eV above that."]}, "run_times": {"this_property": ["Our DFT code, r²SCAN+rVV10 single point with density of states (14 atoms, 48 k-points, 504-point k-mesh for the density of states): 1.9 min on 16 vCPUs (Intel Xeon)."]}}